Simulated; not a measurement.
{"formula": "Ta5Nb2Ni6", "space_group": "R-3m", "property": "plasma frequency and Fermi velocity", "method": {"name": "r²SCAN", "program": "The DFT code and BoltzTraP2 26.3.1", "known_error": "In our tests on 28 metals, its plasma frequencies missed the measured ones by 13% in the median and were mostly too high, most of all in the magnets Fe and FeSn, at 1.7 and 2.6 times the measured."}, "notes": ["BoltzTraP2 interpolated the bands from 2317 irreducible k-points. The sums over the Fermi surface are at 300 K, without spin–orbit coupling. The plasma frequency is Drude's, unscreened. All electrons are taken to have one mean free path λ, which isn't calculated. Correlations that make electrons heavier are left out."], "structure": {"cell": {"a": 4.892, "c": 26.84}, "sites": [["Ta", "3a", 0, 0, 0], ["Ta", "6c", 0, 0, 0.1645], ["Ta", "6c", 0, 0, 0.4506], ["Nb", "6c", 0, 0, 0.3454], ["Ni", "18h", 0.1639, 0.8361, 0.7454]], "relaxed_in": "r²SCAN", "starting_structure": "a guess, made by putting other elements into another crystal's structure, and relaxing or resizing it with learned potentials"}, "values": {"plasma_frequency_eV": 2.64, "rms_fermi_velocity_1e5_m_per_s": 1.85, "resistivity_times_mean_free_path_1e-16_ohm_m2": 14.5, "lowest_plasma_frequency_eV": 2.51, "highest_plasma_frequency_eV": 2.87, "resistivity_times_mean_free_path_along_best_axis_1e-16_ohm_m2": 12.7, "resistivity_times_mean_free_path_along_worst_axis_1e-16_ohm_m2": 15.6}, "ground_state": {"method": "r²SCAN", "program": "dft", "energy_above_hull_meV_per_atom": 0, "magnetic_order": "none"}, "notes_on_the_results": {"notes": ["The plasma frequency is 2.51 eV in the ab plane and 2.87 along c, with a root mean square of 2.64. On their own k-mesh, these sums have 1.11 states per eV and atom at the Fermi level.", "The resistivity times λ is 15.6 × 10⁻¹⁶ Ω m² in the ab plane and 12.7 along c, with a harmonic mean of 14.5."]}, "run_times": {"this_property": ["r²SCAN single point with band energies (13 atoms, 256 k-points, bands at 50 k-points): 27 s on 4 vCPUs (AMD EPYC).", "r²SCAN single point with band energies, 11 runs (13 atoms, 256 k-points): from 12 s (bands at 132 k-points) to 32 s (bands at 320 k-points) on 16 vCPUs (AMD EPYC), summing to 4.5 min.", "BoltzTraP2, band interpolation and Boltzmann transport, 5 runs (13 atoms, 9 bands): from 4 s (50 irreducible k-points) to 38 s (2,317 irreducible k-points) on 4 vCPUs (AMD EPYC), summing to 59 s.", "Together these used 77 vCPU-minutes."]}}